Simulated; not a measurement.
{"formula": "CuAl5Se8", "space_group": "C2", "property": "Raman spectrum", "method": {"name": "harmonic modes at Γ, from force constants, Born charges and Raman tensors by perturbation theory in r²SCAN, with Placzek's formula for a powder's areas at 532 nm and 300 K, off resonance", "program": "The DFT code, with our own scripts for the modes, their symmetries and their areas", "known_error": "In our tests on 40 insulators, half of 110 measured Raman lines were met within 1.4%, and nine in ten within 7%; the line of largest area was the one that is measured strongest in 8 of 10 crystals (whose spectra we took from memory), and no efficiency was set against a measured one."}, "notes": ["Strongest means of largest area. Widths aren't calculated, and a narrow line may stand taller.", "Only a few kinds of bond are examined in naming a mode's motion, so it may also stretch others.", "Copper's filled 3d levels lie too high in r²SCAN, which often makes the gap far too narrow, so the electrons' response may be several times too large.", "Stability away from Γ wasn't calculated.", "The remaining notes are on the crystal's structure and ground state.", "r²SCAN puts Cu's and Ag's filled d levels too high, so such a compound's gap is typically 0.6 to 1.1 eV too narrow, and can close."], "caution": "Some of these results are doubtful; see the notes after them.", "values": {"lines_allowed_by_symmetry": 39, "strongest_line_cm-1": 138, "strongest_line_percent_of_area": 24, "strongest_line_efficiency_1e-9_per_cm_per_sr": 730, "total_efficiency_1e-9_per_cm_per_sr": 3000, "lines": [{"frequency_cm-1": 57, "symmetry": "A", "area_percent_of_strongest": 3, "kinetic_energy_and_motion": "Se 68%, Cu 16%, Al 16%"}, {"frequency_cm-1": 60, "symmetry": "B", "area_percent_of_strongest": 4, "kinetic_energy_and_motion": "Se 57%, Cu 34%"}, {"frequency_cm-1": 66, "symmetry": "B", "area_percent_of_strongest": 4, "kinetic_energy_and_motion": "Se 52%, Cu 42%"}, {"frequency_cm-1": 70, "symmetry": "A", "area_percent_of_strongest": 1, "kinetic_energy_and_motion": "Se 87%"}, {"frequency_cm-1": 79, "symmetry": "B", "area_percent_of_strongest": "<1", "kinetic_energy_and_motion": "Se 82%, Al 17%"}, {"frequency_cm-1": 80, "symmetry": "A", "area_percent_of_strongest": 1, "kinetic_energy_and_motion": "Se 85%"}, {"frequency_cm-1": 92, "symmetry": "B", "area_percent_of_strongest": 11, "kinetic_energy_and_motion": "Se 79%, Al 17%"}, {"frequency_cm-1": 95, "symmetry": "B", "area_percent_of_strongest": 10, "kinetic_energy_and_motion": "Se 84%"}, {"frequency_cm-1": 101, "symmetry": "A", "area_percent_of_strongest": 2, "kinetic_energy_and_motion": "Se 62%, Cu 24%"}, {"frequency_cm-1": 111, "symmetry": "B", "area_percent_of_strongest": 12, "kinetic_energy_and_motion": "Se 83%"}, {"frequency_cm-1": 120, "symmetry": "A", "area_percent_of_strongest": 2, "kinetic_energy_and_motion": "Se 72%, Al 24%"}, {"frequency_cm-1": 121, "symmetry": "B", "area_percent_of_strongest": 6, "kinetic_energy_and_motion": "Se 77%, Al 18%"}, {"frequency_cm-1": 130, "symmetry": "B", "area_percent_of_strongest": 2, "kinetic_energy_and_motion": "Se 82%, Al 16%"}, {"frequency_cm-1": 138, "symmetry": "A", "area_percent_of_strongest": 29, "kinetic_energy_and_motion": "Se 87%"}, {"frequency_cm-1": 138, "symmetry": "A", "area_percent_of_strongest": 100, "kinetic_energy_and_motion": "Se 99%"}, {"frequency_cm-1": 145, "symmetry": "B", "area_percent_of_strongest": 1, "kinetic_energy_and_motion": "Se 84%"}, {"frequency_cm-1": 170, "symmetry": "B", "area_percent_of_strongest": 11, "kinetic_energy_and_motion": "Se 54%, Cu 45%; stretches Cu–Se"}, {"frequency_cm-1": 170, "symmetry": "B", "area_percent_of_strongest": 15, "kinetic_energy_and_motion": "Se 56%, Cu 41%; stretches Cu–Se"}, {"frequency_cm-1": 171, "symmetry": "A", "area_percent_of_strongest": 51, "kinetic_energy_and_motion": "Se 84%"}, {"frequency_cm-1": 184, "symmetry": "A", "area_percent_of_strongest": 65, "kinetic_energy_and_motion": "Se 80%, Cu 16%; stretches Cu–Se"}, {"frequency_cm-1": 194, "symmetry": "A", "area_percent_of_strongest": 10, "kinetic_energy_and_motion": "Se 93%"}, {"frequency_cm-1": 199, "symmetry": "B", "area_percent_of_strongest": 3, "kinetic_energy_and_motion": "Se 95%"}, {"frequency_cm-1": 206, "symmetry": "A", "area_percent_of_strongest": 18, "kinetic_energy_and_motion": "Se 94%"}, {"frequency_cm-1": 211, "symmetry": "A", "area_percent_of_strongest": 5, "kinetic_energy_and_motion": "Se 97%"}, {"frequency_cm-1": 282, "symmetry": "B", "area_percent_of_strongest": 1, "kinetic_energy_and_motion": "Al 77%, Se 23%; stretches Al–Se"}, {"frequency_cm-1": 289, "symmetry": "B", "area_percent_of_strongest": 1, "kinetic_energy_and_motion": "Al 75%, Se 25%; stretches Al–Se"}, {"frequency_cm-1": 298, "symmetry": "A", "area_percent_of_strongest": 1, "kinetic_energy_and_motion": "Al 75%, Se 25%; stretches Al–Se"}, {"frequency_cm-1": 304, "symmetry": "B", "area_percent_of_strongest": 1, "kinetic_energy_and_motion": "Al 76%, Se 24%; stretches Al–Se"}, {"frequency_cm-1": 324, "symmetry": "A", "area_percent_of_strongest": 1, "kinetic_energy_and_motion": "Al 73%, Se 27%; stretches Al–Se"}, {"frequency_cm-1": 336, "symmetry": "B", "area_percent_of_strongest": 1, "kinetic_energy_and_motion": "Al 82%, Se 18%; stretches Al–Se"}, {"frequency_cm-1": 342, "symmetry": "A", "area_percent_of_strongest": "<1", "kinetic_energy_and_motion": "Al 76%, Se 24%; stretches Al–Se"}, {"frequency_cm-1": 351, "symmetry": "B", "area_percent_of_strongest": "<1", "kinetic_energy_and_motion": "Al 90%; stretches Al–Se"}, {"frequency_cm-1": 367, "symmetry": "B", "area_percent_of_strongest": 1, "kinetic_energy_and_motion": "Al 86%; stretches Al–Se"}, {"frequency_cm-1": 371, "symmetry": "B", "area_percent_of_strongest": 1, "kinetic_energy_and_motion": "Al 80%, Se 20%; stretches Al–Se"}, {"frequency_cm-1": 382, "symmetry": "A", "area_percent_of_strongest": 30, "kinetic_energy_and_motion": "Al 86%; stretches Al–Se"}, {"frequency_cm-1": 391, "symmetry": "A", "area_percent_of_strongest": 2, "kinetic_energy_and_motion": "Al 89%; stretches Al–Se"}, {"frequency_cm-1": 396, "symmetry": "B", "area_percent_of_strongest": 1, "kinetic_energy_and_motion": "Al 83%, Se 17%; stretches Al–Se"}, {"frequency_cm-1": 399, "symmetry": "A", "area_percent_of_strongest": 1, "kinetic_energy_and_motion": "Al 86%; stretches Al–Se"}, {"frequency_cm-1": 405, "symmetry": "B", "area_percent_of_strongest": "<1", "kinetic_energy_and_motion": "Al 87%; stretches Al–Se"}], "optical_modes_by_where_symmetry_allows_them": {"Raman and infrared": "18A + 21B"}, "mean_electronic_permittivity": 5.91}, "structure": {"cell": {"a": 7.825, "b": 10.919, "c": 7.829, "beta": 90.22}, "sites": [["Cu", "2a", 0, 0, 0], ["Al", "2a", 0, 0.5138, 0], ["Al", "2b", 0, 0.502, 0.5], ["Al", "2b", 0, 0.9884, 0.5], ["Al", "4c", 0.2379, 0.7514, 0.2439], ["Se", "4c", 0.0023, 0.3729, 0.2481], ["Se", "4c", 0.0131, 0.8698, 0.7503], ["Se", "4c", 0.2462, 0.1287, 0.4942], ["Se", "4c", 0.2479, 0.1322, 0.0074]], "relaxed_in": "r²SCAN", "starting_structure": "a guess, made by putting other elements into another crystal's structure, and relaxing or resizing it with learned potentials"}, "ground_state": {"method": "r²SCAN", "program": "dft", "energy_above_hull_meV_per_atom": 0, "magnetic_order": "none"}, "notes_on_the_results": {"notes": ["A spectrum might not resolve the strongest and the line at 137.6 cm⁻¹. As one line, they would have an efficiency of 940 × 10⁻⁹ per cm and steradian, but only vibrations that symmetry makes equal count as one line here.", "In the vibration at 138 cm⁻¹, with the largest move of an atom taken as 0.1 Å, the first-order changes of length include +0.02 to +0.04 Å for Al–Se (2.35 to 2.48 Å long, and changing most at 2.45) and +0.04 to +0.05 Å for Cu–Se (2.42 Å long).", "For the three strongest lines, the sites with at least 15% of the kinetic energy are: Se4 (37%), Se3 (31%) and Se2 (19%) in the A line at 138 cm⁻¹; Se2 (63%) and Cu (16%) in the A line at 184 cm⁻¹; Se1 (30%) and Se4 (29%) in the A line at 171 cm⁻¹. An element's sites are numbered in the structure's order.", "With a least direct gap of only 1.60 eV in r²SCAN, the Raman strengths are rough, and in our test a gap of 1.2 eV gave ZnO the wrong strongest line. They grow fast as a gap narrows, so any error in the gap shows in them, and a laser of 2.33 eV that is near the real gap, or above it, gives other strengths, by resonance.", "Polar modes are given at their transverse frequencies, with only the Raman area that is scattered within about 15 cm⁻¹ of those. Their longitudinal and oblique waves scatter at other frequencies, up to 426 cm⁻¹, and are left out of the lines, the total and the shares."]}, "run_times": {"this_property": ["r²SCAN DFPT Γ-point phonons, permittivity and Born charges with their ground state (14 atoms, 48 k-points, further k-points of its own for the field's response): 2.6 min on 16 vCPUs (Intel Xeon).", "r²SCAN DFPT Raman tensors and χ⁽²⁾ with their ground state (14 atoms, 48 k-points, 6×6×6 k-mesh for the density and further k-points of its own for the field's response): 7.5 min on 16 vCPUs (Intel Xeon).", "Together these used 2.7 vCPU-hours."]}}